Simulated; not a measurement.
{"material": "Fm-3m Cu(100) on P6₃/mmc MoTe₂(0001)", "family": "metals on semiconductors and insulators", "design": {"substrate": "MoTe2", "film": "Cu", "fit": 1}, "method": "One abrupt interface between two stoichiometric slabs in vacuum, at 0 K, with the film strained to the substrate. Indices are on the axes of each space group's standard setting. Each crystal was relaxed beforehand in r²SCAN+rVV10 in VASP. The learned potential PET-MAD ranked its faces and endings, and with D3 chose the arrangement, and but for magnetic metals and some other magnets set the film's thinning and inner displacements and each slab's far face, which DFT holds as they are. r²SCAN+rVV10 in our DFT code (PAW, 480 eV, dipole correction) relaxed up to 6 Å on each side of the interface, and the same atoms of each slab alone, for up to three pairs of endings. The values are those of the pair with the highest work of separation less the cost of its two cuts, which is the potential's less what the bare slabs gain in DFT. Band edges are those of the unstrained bulk crystals in HSE06, plus any spin–orbit shift from r²SCAN in VASP, lined up by the atoms' potentials in each slab's middle, and followed to the interface along any field there.", "check_against_measurements": {"summary": "The barriers were compared with published measurements on 249 pairs, whatever face was measured and with a pair's two barriers related by its measured gap, and were 0.45 eV off for electrons and 0.53 for holes (root mean square), with the largest misses on wide gaps. Their differences between two substrates under one metal beat predicting none, though for electrons only narrowly without the gaps of over 5 eV, but those between two metals on one substrate didn't: they were 0.44 eV off against 0.38, though 70% of those measured at 0.2 eV or more had the right sign. The works were compared with those of 62 pairs, mostly from liquid drops on ceramics or glass and then raised by 28% (the median by which the solid metals' calculated surface energies exceed their liquids' measured surface tensions), and were 0.76 J/m² too high on average, most of all on nitrides, SiC and diamond, and their differences were worse than predicting none (1.04 against 0.54 J/m²). The dipole is unchecked. Where two metals' barriers were calculated to differ by 0.65 eV or more, the measured difference was typically a third of that, so a ranking of metals is the calculation's, and may not hold in real contacts. The 25 electron barriers that were calculated at 0.6 eV or less, with 1.5 eV or more for holes, were 0.5 eV too low on average. About a fifth of the library was added after this comparison: most of its magnets, ordered alloys and semimetals, every crystal of over 24 atoms, and those with Pr, Nd or a noble gas. Eleven electron barriers with those metals, seven of them Cr's, were then 0.77 eV off, or 0.43 without Cr on BN, which was 2.2 eV too low. Three more were stopped unfinished.", "properties": {"electron barrier": {"bar": "missed, with an error in a change of substrate of 0.63 eV, against a bar of 0.40 and 1.31 for predicting no change", "least_change_taken_as_resolved": "0.65 eV"}, "hole barrier": {"bar": "missed, with an error in a change of substrate of 0.80 eV, against a bar of 0.40 and 1.71 for predicting no change", "least_change_taken_as_resolved": "0.8 eV"}}, "failed": {"a barrier's change between two metals on one substrate": "an error of 0.44 eV, against a bar of 0.40 and 0.38 for predicting no change", "work of separation": "an error in a change of 1.04 J/m², against a bar of 0.45 and 0.54 for predicting no change"}}, "warnings": ["Nothing tests how far the two crystals would react in time, or whether this interface could be grown. Other faces, endings or oxygen contents can give very different values."], "caution": "Some of these results are doubtful; see the notes after them.", "substrate": {"formula": "MoTe2", "space_group": "P6_3/mmc", "lattice_lengths_A": [3.546, 3.546, 14.239], "face": "(0001)", "cells_in_the_ending": 1, "outer_planes_before_relaxing": "Te, Mo at 1.8 Å", "on_the_relaxed_bare_face": "each element's outermost atom lies at a depth of 0.0 Å for Te and 1.8 Å for Mo", "hse06_gap_eV": 1.21, "r2scan_rvv10_gap_without_spin_orbit_coupling_eV": 0.9, "spin_orbit_coupling_included": true, "bare_ionisation_energy_eV": 5.14, "bare_electron_affinity_eV": 3.93}, "film": {"formula": "Cu", "space_group": "Fm-3m", "lattice_lengths_A": [3.569, 3.569, 3.569], "face": "(100)", "cells_in_the_ending": 1, "outer_planes_before_relaxing": "Cu, Cu at 1.8 Å", "note": "The lattice lengths are the unstrained crystal's, and the bare levels the strained film's.", "bare_work_function_eV": 4.59}, "fit": "5 cells of Cu(100) on 3 of MoTe₂(0001), with [001] along [11-20], in 32.7 Å² and 71 atoms; the film is strained by +3.2% and −0.7% in the plane and −1.6% along its normal", "values": {"electron_barrier_eV": 0.34, "hole_barrier_eV": 0.87, "work_of_separation_J_per_m2": 1.06, "shortest_distance_across_A": 2.61, "interface_dipole_eV": 0.32}, "standard_errors": {}, "definitions": {"electron_barrier_eV": "The substrate's conduction edge less the Fermi level.", "hole_barrier_eV": "The Fermi level less the substrate's valence edge.", "work_of_separation_J_per_m2": "The energy to part the interface into two relaxed slabs, with the film still strained.", "shortest_distance_across_A": "The shortest distance between an atom of the substrate and one of the film.", "interface_dipole_eV": "How far joining raises the film's levels against the substrate's, from where a common vacuum level puts them."}, "search": ["the learned potential PET-MAD, with D3's dispersion, relaxed 32 placings, and has a work of separation of 1.38 J/m² for this one", "MoTe₂ ends, before relaxing and in one cell of its face, in Te, Mo at 1.8 Å"], "other_endings": [], "bonding": "shortest distance across 2.61 Å (Cu–Te, the film's atom first); contacts within 1.17 times their covalent radii and 0.7 Å of both atoms' shortest: Cu–Te 15.3 per nm² at 2.61–2.92 Å", "structure": {"cell_A": [[3.546, 0.0, 0.0], [-1.773, 9.212, 0.0], [0.0, 0.0, 51.2]], "symbols": "Te Mo Te Te Mo Te Te Mo Te Te Mo Te Te Mo Te Te Mo Te Te Mo Te Te Mo Te Te Mo Te Te Mo Te Te Mo Te Te Mo Te Cu Cu Cu Cu Cu Cu Cu Cu Cu Cu Cu Cu Cu Cu Cu Cu Cu Cu Cu Cu Cu Cu Cu Cu Cu Cu Cu Cu Cu Cu Cu Cu Cu Cu Cu", "substrate_atoms": 36, "positions_from_the_learned_potential_A": [[1.77, 1.02, 6.78], [-0.01, 2.05, 8.57], [1.77, 1.02, 10.36], [0.0, 2.05, 13.84], [1.77, 1.02, 15.64], [0.0, 2.05, 17.43], [1.77, 1.02, 20.96], [0.0, 2.05, 22.76], [1.77, 1.02, 24.55], [0.01, 2.05, 28.05], [1.79, 1.03, 29.84], [0.0, 2.06, 31.64], [-0.0, 4.09, 6.78], [1.77, 5.12, 8.57], [-0.01, 4.09, 10.36], [1.77, 5.12, 13.84], [0.0, 4.09, 15.64], [1.77, 5.12, 17.43], [0.0, 4.09, 20.96], [1.77, 5.12, 22.76], [0.0, 4.09, 24.55], [1.78, 5.12, 28.04], [0.01, 4.1, 29.84], [1.78, 5.13, 31.62], [1.77, 7.17, 6.78], [-0.01, 8.19, 8.57], [1.77, 7.16, 10.36], [0.0, 8.19, 13.84], [1.77, 7.17, 15.64], [0.0, 8.19, 17.43], [1.77, 7.17, 20.96], [0.0, 8.19, 22.76], [1.77, 7.17, 24.55], [0.02, 8.2, 28.04], [1.8, 7.18, 29.83], [0.04, 8.19, 31.62], [0.9, 1.37, 44.42], [2.67, 1.37, 42.73], [0.9, 1.37, 40.98], [2.68, 1.37, 39.26], [0.89, 1.37, 37.54], [2.65, 1.36, 35.8], [0.87, 1.38, 34.09], [0.9, 5.05, 44.42], [-0.87, 5.06, 42.73], [0.9, 5.06, 40.98], [-0.87, 5.06, 39.26], [0.92, 5.06, 37.53], [-0.84, 5.06, 35.8], [0.93, 5.06, 34.1], [2.67, 3.21, 44.42], [0.9, 3.21, 42.73], [2.68, 3.22, 40.98], [0.9, 3.21, 39.26], [2.68, 3.21, 37.54], [0.91, 3.22, 35.8], [2.68, 3.21, 34.08], [0.9, 8.74, 44.42], [-0.87, 8.74, 42.73], [0.9, 8.74, 40.98], [-0.87, 8.74, 39.26], [0.89, 8.74, 37.54], [-0.9, 8.75, 35.8], [0.87, 8.73, 34.09], [-0.87, 6.9, 44.42], [0.9, 6.9, 42.73], [-0.87, 6.9, 40.98], [0.9, 6.9, 39.26], [-0.87, 6.9, 37.54], [0.91, 6.9, 35.8], [-0.86, 6.9, 34.08]], "relaxed_positions_A": [[1.77, 1.02, 6.78], [-0.01, 2.05, 8.57], [1.77, 1.02, 10.36], [0.0, 2.05, 13.84], [1.77, 1.02, 15.64], [0.0, 2.05, 17.43], [1.77, 1.02, 20.96], [0.0, 2.05, 22.76], [1.77, 1.02, 24.55], [0.01, 2.05, 28.03], [1.79, 1.03, 29.83], [0.01, 2.06, 31.63], [-0.0, 4.09, 6.78], [1.77, 5.12, 8.57], [-0.01, 4.09, 10.36], [1.77, 5.12, 13.84], [0.0, 4.09, 15.64], [1.77, 5.12, 17.43], [0.0, 4.09, 20.96], [1.77, 5.12, 22.76], [0.0, 4.09, 24.55], [1.77, 5.12, 28.03], [-0.01, 4.1, 29.82], [1.75, 5.12, 31.61], [1.77, 7.17, 6.78], [-0.01, 8.19, 8.57], [1.77, 7.16, 10.36], [0.0, 8.19, 13.84], [1.77, 7.17, 15.64], [0.0, 8.19, 17.43], [1.77, 7.17, 20.96], [0.0, 8.19, 22.76], [1.77, 7.17, 24.55], [0.02, 8.2, 28.03], [1.79, 7.17, 29.82], [0.04, 8.19, 31.63], [0.9, 1.37, 44.45], [2.67, 1.37, 42.76], [0.9, 1.37, 41.0], [2.67, 1.37, 39.28], [0.89, 1.38, 37.55], [2.64, 1.36, 35.82], [0.85, 1.39, 34.09], [0.9, 5.05, 44.45], [-0.87, 5.05, 42.76], [0.9, 5.06, 41.0], [-0.87, 5.06, 39.28], [0.92, 5.06, 37.56], [-0.83, 5.05, 35.81], [0.95, 5.06, 34.1], [2.67, 3.21, 44.45], [0.9, 3.21, 42.76], [2.67, 3.22, 41.0], [0.9, 3.21, 39.28], [2.68, 3.21, 37.55], [0.91, 3.22, 35.81], [2.68, 3.2, 34.09], [0.9, 8.74, 44.45], [-0.87, 8.74, 42.76], [0.9, 8.74, 41.0], [-0.87, 8.74, 39.28], [0.89, 8.74, 37.56], [-0.9, 8.75, 35.81], [0.87, 8.73, 34.09], [-0.87, 6.9, 44.45], [0.9, 6.9, 42.76], [-0.87, 6.9, 41.0], [0.9, 6.9, 39.28], [-0.86, 6.9, 37.55], [0.92, 6.89, 35.81], [-0.84, 6.9, 34.09]], "largest_force_eV_per_A": 0.013}, "notes_on_the_results": {"known_limit": "Against measurements of liquid metals on crystals with a gap, this method's works of separation did worse than predicting no change. They are those of ideal, clean faces, and can be many times the measured ones, above all on diamond, SiC and nitrides. "}, "run_times": ["structure search with the learned potential PET-MAD and D3 (71 atoms): 121 s on 16 vCPUs (AMD EPYC).", "r²SCAN+rVV10 potentials and edges of a bulk crystal in our DFT code (6 atoms): 4 s on 16 vCPUs (AMD EPYC).", "HSE06 band edges of a bulk crystal in our DFT code (6 atoms): 31 s on 16 vCPUs (Intel Xeon).", "r²SCAN+rVV10 relaxation of a slab in our DFT code, 3 runs (35 to 71 atoms): 34 to 198 s each on 16 vCPUs (AMD EPYC).", "r²SCAN+rVV10 single point of a slab in our DFT code, 3 runs (35 to 71 atoms): 44 to 309 s each on 16 vCPUs (AMD EPYC)."]}